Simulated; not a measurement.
{"series": "Single impacts of Ar on bare Ru(0001), along the normal, aimed at point 1 of an evenly scattered sequence", "what_changes": "the impact's energy", "about": "These values are gathered from the members' own records, and the series may have further members that aren't given here. A pair of members is compared in the methods that have both. The methods disagree on it if two put it in opposite orders, each by more than any stated margin, and it's otherwise too close to tell if one is within that margin. Signs are counted likewise. A percentage is null where the mean size is within the margin. Agreement between methods doesn't show that they're right.", "quantities": [{"quantity": "the share of its energy that the projectile takes away, in %", "methods_and_checks": ["Each value is from one trajectory of a neutral atom into a slab at rest, by Born–Oppenheimer dynamics in VASP in the functional that is named. In r²SCAN this method passed our check against measured scattering and trapping of noble gases on Pt and W, which doesn't test damage or sputtering. The periodic cells are small, which can change what leaves and the damage. Such cells were tested against much larger ones with Ar, on a learned potential. Where either cell lost an atom off its top, both lost as many in about 70%. The counts of broken bonds differed by 28% of their mean. Bonds are judged by distance."], "members": [{"member": "15 eV", "note": "In r²SCAN: The Ar is reflected, and keeps 7.07 eV (47.1% of its energy). Nothing else leaves within 240 fs. No bond is left broken or new.", "r²SCAN": 47.1}, {"member": "25 eV", "note": "In r²SCAN: The Ar is reflected, and keeps 11.47 eV (45.9% of its energy). Nothing else leaves within 304 fs. No bond is left broken or new.", "r²SCAN": 45.9}, {"member": "35 eV", "note": "In r²SCAN: The Ar is reflected, and keeps 14.79 eV (42.3% of its energy). Nothing else leaves within 159 fs. No bond is left broken or new.", "r²SCAN": 42.3}, {"member": "50 eV", "note": "In r²SCAN: The Ar is reflected, and keeps 16.86 eV (33.7% of its energy). Nothing else leaves within 583 fs. Once relaxed, atoms of the slab that have moved by over 1 Å: 2 Ru (the deepest began 2.0 Å beneath the host's top), of which 1 took a like atom's place. The furthest move is 2.34 Å. Bonds between its remaining atoms that are broken: 13 Ru–Ru. New ones: 4 Ru–Ru (2.64 to 3.02 Å).", "r²SCAN": 33.7}, {"member": "75 eV", "note": "In r²SCAN: The Ar is reflected, and keeps 15.03 eV (20.0% of its energy). Nothing else leaves within 573 fs. Once relaxed, atoms of the slab that have moved by over 1 Å: 6 Ru (the deepest began 2.0 Å beneath the host's top), of which 4 took a like atom's place. The furthest move is 3.55 Å. Bonds between its remaining atoms that are broken: 32 Ru–Ru. New ones: 17 Ru–Ru (2.36 to 2.87 Å). Its own record lists a doubt.", "r²SCAN": 20.0}]}, {"quantity": "the projectile's greatest depth beneath the host's highest atom, in Å", "methods_and_checks": ["Each value is from one trajectory of a neutral atom into a slab at rest, by Born–Oppenheimer dynamics in VASP in the functional that is named. In r²SCAN this method passed our check against measured scattering and trapping of noble gases on Pt and W, which doesn't test damage or sputtering."], "members": [{"member": "15 eV", "r²SCAN": -1.28}, {"member": "25 eV", "r²SCAN": -1.09}, {"member": "35 eV", "r²SCAN": -0.94}, {"member": "50 eV", "r²SCAN": -0.73}, {"member": "75 eV", "note": "Its own record lists a doubt.", "r²SCAN": -0.41}]}, {"quantity": "the greatest kinetic energy of any of the slab's atoms, in eV", "methods_and_checks": ["Each value is from one trajectory of a neutral atom into a slab at rest, by Born–Oppenheimer dynamics in VASP in the functional that is named. In r²SCAN this method passed our check against measured scattering and trapping of noble gases on Pt and W, which doesn't test damage or sputtering."], "members": [{"member": "15 eV", "r²SCAN": 5.34}, {"member": "25 eV", "r²SCAN": 9.31}, {"member": "35 eV", "r²SCAN": 13.04}, {"member": "50 eV", "r²SCAN": 18.3}, {"member": "75 eV", "note": "Its own record lists a doubt.", "r²SCAN": 26.07}]}, {"quantity": "the potential energy at the step with the greatest force on the projectile, in eV", "methods_and_checks": ["Single points in VASP on structures from one r²SCAN trajectory for each member, counted from the slab at rest and the projectile far away. All the methods share those structures, and what an impact leaves is partly chance, so their agreement doesn't make a jump between members a trend. No such energy has been checked against a measurement."], "members": [{"member": "15 eV", "r²SCAN": 10.05, "r²SCAN+rVV10": 9.83, "PBEsol": 9.38, "RPBE": 10.85}, {"member": "25 eV", "r²SCAN": 15.62, "r²SCAN+rVV10": 15.39, "PBEsol": 14.8, "RPBE": 16.46}, {"member": "35 eV", "r²SCAN": 20.91, "r²SCAN+rVV10": 20.69, "PBEsol": 20.0, "RPBE": 21.81}, {"member": "50 eV", "r²SCAN": 27.86, "r²SCAN+rVV10": 27.64, "PBEsol": 26.86, "RPBE": 28.82}, {"member": "75 eV", "note": "Its own record lists a doubt.", "r²SCAN": 37.42, "r²SCAN+rVV10": 37.21, "PBEsol": 36.36, "RPBE": 38.41}], "agreement": {"margin": 0.2, "all methods": {"on_each_member's_sign": {"agree": 5, "disagree": 0}, "on_each_pair's_order": {"agree": 10, "disagree": 0}}, "r²SCAN+rVV10 against r²SCAN": {"on_each_member's_sign": {"agree": 5, "disagree": 0}, "on_each_pair's_order": {"agree": 10, "disagree": 0}, "mean_difference": -0.22, "mean_absolute_difference_as_percent_of_the_mean_size": 1.0, "mean_absolute_difference_in_changes_between_members_as_percent_of_their_mean_size": 0.1}, "PBEsol against r²SCAN": {"on_each_member's_sign": {"agree": 5, "disagree": 0}, "on_each_pair's_order": {"agree": 10, "disagree": 0}, "mean_difference": -0.892, "mean_absolute_difference_as_percent_of_the_mean_size": 4.0, "mean_absolute_difference_in_changes_between_members_as_percent_of_their_mean_size": 1.4}, "RPBE against r²SCAN": {"on_each_member's_sign": {"agree": 5, "disagree": 0}, "on_each_pair's_order": {"agree": 10, "disagree": 0}, "mean_difference": 0.898, "mean_absolute_difference_as_percent_of_the_mean_size": 4.0, "mean_absolute_difference_in_changes_between_members_as_percent_of_their_mean_size": 0.7}}}, {"quantity": "the lasting energy of the relaxed slab and of all that left it, in eV", "methods_and_checks": ["Single points in VASP on structures from one r²SCAN trajectory for each member, counted from the slab at rest and the projectile far away. All the methods share those structures, and what an impact leaves is partly chance, so their agreement doesn't make a jump between members a trend. No such energy has been checked against a measurement. The periodic cells are small, which can change what leaves and the damage. Such cells were tested against much larger ones with Ar, on a learned potential. Where either cell lost an atom off its top, both lost as many in about 70%. The counts of broken bonds differed by 28% of their mean. Bonds are judged by distance."], "members": [{"member": "15 eV", "note": "No bond is left broken or new."}, {"member": "25 eV", "note": "No bond is left broken or new."}, {"member": "35 eV", "note": "No bond is left broken or new."}, {"member": "50 eV", "note": "One k-point couples the damage to its periodic images, so each method's value includes -0.15 eV, by which a shifted 2×2 mesh changes r²SCAN's on the same structures.", "r²SCAN": 3.77, "r²SCAN+rVV10": 3.98, "PBEsol": 4.18, "RPBE": 3.45}, {"member": "75 eV", "note": "One k-point couples the damage to its periodic images, so each method's value includes -0.70 eV, by which a shifted 2×2 mesh changes r²SCAN's on the same structures. Its own record lists a doubt.", "r²SCAN": 6.92, "r²SCAN+rVV10": 7.26, "PBEsol": 7.59, "RPBE": 6.2}], "agreement": {"margin": 0.3, "all methods": {"on_each_member's_sign": {"agree": 2, "disagree": 0}, "on_each_pair's_order": {"agree": 1, "disagree": 0}}, "r²SCAN+rVV10 against r²SCAN": {"on_each_member's_sign": {"agree": 2, "disagree": 0}, "on_each_pair's_order": {"agree": 1, "disagree": 0}, "mean_difference": 0.275, "mean_absolute_difference_as_percent_of_the_mean_size": 5.1, "mean_absolute_difference_in_changes_between_members_as_percent_of_their_mean_size": 4.1}, "PBEsol against r²SCAN": {"on_each_member's_sign": {"agree": 2, "disagree": 0}, "on_each_pair's_order": {"agree": 1, "disagree": 0}, "mean_difference": 0.54, "mean_absolute_difference_as_percent_of_the_mean_size": 10.1, "mean_absolute_difference_in_changes_between_members_as_percent_of_their_mean_size": 8.3}, "RPBE against r²SCAN": {"on_each_member's_sign": {"agree": 2, "disagree": 0}, "on_each_pair's_order": {"agree": 1, "disagree": 0}, "mean_difference": -0.52, "mean_absolute_difference_as_percent_of_the_mean_size": 9.7, "mean_absolute_difference_in_changes_between_members_as_percent_of_their_mean_size": 12.7}}}]}